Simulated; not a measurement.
{"formula": "LaGdV2O8", "space_group": "I-4m2", "property": "magnetic ordering temperature, exchange couplings and magnons", "method": {"name": "r²SCAN fit to collinear orders' energies, with a classical Monte Carlo", "program": "The DFT code and UppASD 6.0.2", "known_error": "Our tests had too few crystals with such spins to give its error."}, "notes": ["These values belong to the calculated collinear order, which may well not be the real one, and another order would have others.", "The couplings are from the energies of collinear orders, with the relaxed crystal held. 6 runs were made, in cells of up to 24 atoms. The k-meshes have 30 to 36 points.", "They are fitted to E = −Σ J e·e over pairs of unit vectors, so a positive J favours parallel spins. There are 3 couplings, out to 7.3 Å, which take in those of longer bonds. They have as many terms as there are energies, so nothing tests the fit.", "The model leaves out anisotropy, which can hold a collinear order against a small gain.", "The Curie–Weiss temperature is much rougher than an ordering temperature, and can have the wrong sign where couplings compete.", "A coupling's neighbours are the number of such pairs that an atom of its first site has, on average.", "With the same couplings, quantum spins S would have mean-field and Curie–Weiss temperatures (S + 1)/S times as large as these classical ones.", "The model leaves out the spins' dipolar energy, which matters where they order at a few kelvin.", "The remaining notes are on the crystal's structure and ground state.", "In a wide-gap oxide of Ti, V, Nb, Ta, Mo or W, the gap in r²SCAN is typically 0 to 15% below the measured edge of absorption, by our tests.", "r²SCAN can choose the wrong magnetic order, or give one to a crystal that really has none."], "caution": "Some of these results are doubtful; see the notes after them.", "values": {"curie_temperature_K": null, "mean_field_temperature_K": null, "curie_weiss_temperature_K": 0.05, "model_keeps_the_order": false, "magnon_bandwidth_meV": null, "mean_spins_with_what_they_induce_μB": {"Gd": 7.0}, "chief_couplings": [{"pair": "Gd–Gd", "distance_Å": 6.11, "neighbours": 8, "J_meV": 0.01}, {"pair": "Gd–Gd", "distance_Å": 6.44, "neighbours": 2, "J_meV": -0.01}, {"pair": "Gd–Gd", "distance_Å": 7.34, "neighbours": 4, "J_meV": -0.01}]}, "structure": {"cell": {"a": 7.342, "c": 6.442}, "sites": [["La", "2a", 0, 0, 0], ["Gd", "2c", 0, 0.5, 0.25], ["V", "2b", 0, 0, 0.5], ["V", "2d", 0, 0.5, 0.75], ["O", "8i", 0.183, 0, 0.6649], ["O", "8i", 0.3237, 0, 0.0771]], "relaxed_in": "r²SCAN", "starting_structure": "a guess, made by putting other elements into another crystal's structure, and relaxing or resizing it with learned potentials"}, "ground_state": {"method": "r²SCAN", "program": "dft", "energy_above_hull_meV_per_atom": 10, "magnetic_order": "ferromagnetic", "kind_of_order_is_decided_in_this_method": false}, "notes_on_the_results": {"notes": ["All of one atom's couplings add up to: Gd +0.01 meV.", "Cooled in UppASD, the model ends in another collinear order, 0.02 meV per spin below this order. That gain is 74.1% of the cooled state's energy. In that state the Gd–Gd pairs at 6.11 Å that are parallel in this order have a mean cosine of 0.00, and the Gd–Gd pairs at 7.34 Å that are parallel in this order have a mean cosine of −1.00.", "In a classical Monte Carlo (UppASD) the cooled state orders at 0.13 K, against 0.19 K in mean field. Since that state isn't the collinear order that was calculated, neither of its temperatures is given as a value.", "The remaining notes are on the crystal's structure and ground state.", "The magnetic order is undecided, since the lowest states are too close to rank with confidence."]}, "run_times": {"this_property": ["r²SCAN single point, 6 runs (24 atoms, spin-polarised): from 45 s (32 k-points) to 80 s (30 k-points) on 4 vCPUs (Intel Xeon), summing to 5.9 min.", "UppASD, classical Heisenberg Monte Carlo temperature scan with the model's ground state (1 spin and 7 couplings per cell, supercells of some thousands of spins): 31 s on 16 vCPUs (AMD EPYC).", "Together these used 32 vCPU-minutes."]}}